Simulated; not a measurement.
{"formula": "GaSb3(PO4)6", "space_group": "R3", "property": "elastic stiffness", "method": {"name": "r²SCAN, from the stresses under strains of about 1% with the atoms relaxed, at 0 K", "program": "dft", "known_error": "In our tests of r²SCAN on semiconductors and insulators without moments, the bulk modulus was typically 6% from the measured one (167 crystals), and the shear modulus 4%, mostly too high (57)."}, "notes": ["The constants are the independent ones, in Voigt's notation, with x along a and y in the plane of a and b.", "The first three moduli are a polycrystal's, as Hill's means of Reuss's and Voigt's bounds, and they give the sound speeds and the Debye temperature. The hydrostatic bulk modulus is a single crystal's, in the limit of zero pressure. The minimum conductivity is Cahill's estimate of what vibrations alone would carry in the same solid fully disordered, at high temperature, and isn't the crystal's.", "An elastically stable crystal can still have unstable vibrations.", "The values leave out spin–orbit coupling.", "The remaining notes are on the crystal's structure and ground state.", "The gap in r²SCAN is typically 20 to 30% too narrow, by our tests."], "structure": {"cell": {"a": 8.265, "c": 22.303}, "sites": [["Ga", "3a", 0, 0, 0.0005], ["Sb", "3a", 0, 0, 0.21], ["Sb", "3a", 0, 0, 0.5082], ["Sb", "3a", 0, 0, 0.7161], ["P", "9b", 0.0043, 0.7096, 0.6086], ["P", "9b", 0.0499, 0.3808, 0.7745], ["O", "9b", 0.007, 0.1975, 0.0504], ["O", "9b", 0.0347, 0.8322, 0.9491], ["O", "9b", 0.0833, 0.8608, 0.5587], ["O", "9b", 0.0885, 0.8651, 0.2596], ["O", "9b", 0.1468, 0.6846, 0.334], ["O", "9b", 0.1658, 0.467, 0.4371], ["O", "9b", 0.1926, 0.4424, 0.8269], ["O", "9b", 0.1952, 0.4452, 0.1244]], "relaxed_in": "r²SCAN", "starting_structure": "a guess, made by putting other elements into another crystal's structure, and relaxing or resizing it with learned potentials"}, "values": {"bulk_modulus_GPa": 72.0, "shear_modulus_GPa": 51.6, "young_modulus_GPa": 125, "poisson_ratio": 0.21, "elastically_stable": true, "elastic_constants_GPa": {"C11": 139, "C12": 18.3, "C13": 53.6, "C33": 120, "C44": 59.1, "C14": -8.1, "C15": -3.1}, "density_g_per_cm3": 3.79, "hydrostatic_bulk_modulus_GPa": 71.8, "bulk_modulus_bounds_GPa": [71.8, 72.1], "shear_modulus_bounds_GPa": [49.3, 53.9], "universal_anisotropy_index": 0.47, "bulk_over_shear_modulus": 1.39, "young_moduli_along_x_y_z_GPa": [114, 114, 83.2], "linear_compressibilities_along_x_y_z_per_TPa": [5.04, 5.04, 3.84], "longitudinal_sound_speed_km_per_s": 6.09, "transverse_sound_speed_km_per_s": 3.69, "mean_sound_speed_km_per_s": 4.08, "debye_temperature_K": 517, "minimum_lattice_thermal_conductivity_W_per_m_K": 1.4}, "ground_state": {"method": "r²SCAN", "program": "dft", "energy_above_hull_meV_per_atom": 0, "magnetic_order": "none"}, "run_times": {"this_property": ["r²SCAN relaxation in a fixed cell for the elastic constants, 5 runs (34 atoms, 50 k-points): from 14 s (2 steps) to 73 s (6 steps) on 16 vCPUs (AMD EPYC), summing to 4.5 min."]}}